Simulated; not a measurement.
{"series": "Core-level shifts of the host's atoms around a guest on a site of Se next to O on a site of Se in bulk 2H-WSe₂", "what_changes": "the guest and the charge, and with them at times the shape or the kind of site", "about": "These values are gathered from the members' own records, and the series may have further members that aren't given here. A pair of members is compared in the methods that have both. The methods disagree on it if two put it in opposite orders, each by more than any stated margin, and it's otherwise too close to tell if one is within that margin. Signs are counted likewise. A percentage is null where the mean size is within the margin. Agreement between methods doesn't show that they're right.", "quantities": [{"quantity": "the W 4f shift of the defect's own W, or else of the one whose bonds it changes most, or if our count of bonds finds none, of the one within 5.5 Å that has the largest initial-state shift, against its own site in the perfect crystal (or, if it's on none, the mean of the sites), in eV", "methods_and_checks": ["Each is a ΔSCF shift in VASP, with a whole core hole, on r²SCAN's structure in a cell of 120 sites, and is positive for a higher binding energy. A small v is a vacancy. This method missed its lab check: r²SCAN's shifts of hosts' atoms were a mean 56% off those measured for the same bonds at surfaces, at interfaces and in films, mostly too large at charged defects and too small at neutral ones, and its shifts of guests were 89% off. That of Si–H in silicon had the wrong sign, and no metal's line was checked."], "members": [{"member": "Cl_Se–O_Se(+1)", "note": "The W is on or near a site of its own, 2.1 Å from the nearest part of the defect, and has 1 O at 2.06 Å, 1 Cl at 2.49 Å and 4 Se at 2.52 Å.", "r²SCAN": 0.93, "HSE06": 0.97, "PBEsol": 0.9}, {"member": "N_Se–O_Se(-1)", "note": "The W is on or near a site of its own, 2.0 Å from the nearest part of the defect, and has 1 N at 2.02 Å, 1 O at 2.09 Å and 4 Se at 2.54 to 2.55 Å.", "r²SCAN": -0.08, "HSE06": -0.06, "PBEsol": -0.09}, {"member": "O_Se–O_Se(0)", "note": "The W is on or near a site of its own, 2.1 Å from the nearest part of the defect, and has 2 O at 2.07 Å and 4 Se at 2.53 to 2.54 Å.", "r²SCAN": 0.55, "HSE06": 0.58, "PBEsol": 0.53}], "agreement": {"margin": 0.1, "all methods": {"on_each_member's_sign": {"agree": 2, "disagree": 0, "too_close_to_tell": 1}, "on_each_pair's_order": {"agree": 3, "disagree": 0}}, "HSE06 against r²SCAN": {"on_each_member's_sign": {"agree": 2, "disagree": 0, "too_close_to_tell": 1}, "on_each_pair's_order": {"agree": 3, "disagree": 0}, "mean_difference": 0.03, "mean_absolute_difference_as_percent_of_the_mean_size": 5.8, "mean_absolute_difference_in_changes_between_members_as_percent_of_their_mean_size": 2.0}, "PBEsol against r²SCAN": {"on_each_member's_sign": {"agree": 2, "disagree": 0, "too_close_to_tell": 1}, "on_each_pair's_order": {"agree": 3, "disagree": 0}, "mean_difference": -0.02, "mean_absolute_difference_as_percent_of_the_mean_size": 3.8, "mean_absolute_difference_in_changes_between_members_as_percent_of_their_mean_size": 2.0}}}]}